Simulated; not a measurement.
{"formula": "Sr3In2Si4", "space_group": "C2/m", "property": "orbital make-up of the electronic states", "method": {"name": "r²SCAN, with Löwdin's projections of the states", "program": "our DFT code", "known_error": "In our tests on 61 crystals, our DFT code and VASP agreed within 0.05 eV on a centre and 1 point on a share nine times in ten, but another choice of orbitals often changes a share by 10 to 60% of itself, and typically moves a centre by 0.1 eV, or by 0.3 for an early metal's d and 0.7 for a metal's p."}, "notes": ["Our DFT code projects the states on free atoms' orbitals, made orthogonal by Löwdin's method, and our own script averages over energy, so counts and shares are approximate.", "A shell's centre is the mean energy of the middle 80% of its filled states, over all its element's atoms, and its marks are the means around their 10% and 90% points. Its count includes its share of the bonds, so a formally empty shell has one too.", "Energies are from the Fermi level, and states are counted down to −17 eV. A shell may have gaps between its marks, so its centre is a mean and needn't be a level. Weight in a distant band can pull a mark far out, and the centre too.", "Densities of states are of both spins, and are converged to about 5%, except beside narrow peaks and in dips. Those at the Fermi level are averaged over about 0.1 eV, so beside a steep edge they take in its tail.", "The rest of the states lies in shells that aren't named, such as most elements' outer s, or in no orbital, as between the atoms. Most metals' empty p shells aren't projected on, so their neighbours' counts and shares take in part of that weight.", "The empty d shell of Sr is projected on for the shares, and not for the counts.", "The d shell of Sr is wide enough to take in part of the neighbours' states, so its weight at the Fermi level can be too high.", "These states are calculated without spin–orbit coupling, which would split In 5p."], "structure": {"cell": {"a": 12.82, "b": 4.234, "c": 9.133, "beta": 110.84}, "sites": [["Sr", "2a", 0, 0, 0], ["Sr", "4i", 0.3966, 0, 0.3142], ["In", "4i", 0.3007, 0, 0.6657], ["Si", "4i", 0.0988, 0, 0.3932], ["Si", "4i", 0.2838, 0, 0.9574]], "relaxed_in": "r²SCAN", "starting_structure": "a guess, made by putting other elements into a known structure and scaling its cell"}, "values": {"filled_shells": {"In 5s": {"electrons_per_atom": 1.1, "centre_eV": -6.35, "lower_mark_eV": -9.6, "upper_mark_eV": -2.8}, "In 5p": {"electrons_per_atom": 2.1, "centre_eV": -3.81, "lower_mark_eV": -8.4, "upper_mark_eV": -1.2}, "Si 3p": {"electrons_per_atom": 3.4, "centre_eV": -2.51, "lower_mark_eV": -6.0, "upper_mark_eV": -0.7}}, "states_at_the_fermi_level_per_eV_per_atom": 0.14, "mean_states_per_eV_per_atom_in_ranges_from_the_fermi_level": {"−1.5 to 0 eV": 0.44, "−0.3 to 0 eV": 0.18, "0 to 0.3 eV": 0.11, "0 to 1.5 eV": 0.35}, "shares_at_the_fermi_level_percent": {"Si 3p": 51, "Sr 4d": 28, "In 5p": 5, "In 5s": 3, "the rest": 13}, "states_at_the_fermi_level_per_eV_per_atom_of_its_element": {"Sr 4d": 0.12, "In 5s": 0.019, "In 5p": 0.034, "Si 3p": 0.16}}, "ground_state": {"method": "r²SCAN", "program": "our DFT code", "energy_above_hull_meV_per_atom": 110, "magnetic_order": "none"}, "notes_on_the_results": {"notes": ["Within 1.5 eV of the Fermi level the density of states, per eV and atom and averaged over about 0.1 eV, is highest (0.59) at −1.25 eV. Within 1.5 eV of the Fermi level it is lowest (0.11) at +0.10 eV."]}, "run_times": {"this_property": ["Our DFT code, r²SCAN single point with density of states, 2 runs (9 atoms, 324 k-points, 2,312-point k-mesh for the density of states): 55 to 79 s each on 16 vCPUs.", "Of these, the runs added for the analysis of the shells (methods run: r²SCAN) used 15 vCPU-minutes.", "Of these, the runs added for the analysis of the Fermi level (methods run: r²SCAN) used 21 vCPU-minutes.", "A calculation may also rest on runs that weren't added for it."]}}